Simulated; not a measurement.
{"title": "Ordered monolayers of R–PO(OH)₂ (R = ethyl) on bare Cu(111)", "method": "Plane-wave PAW DFT in VASP 6.6.1, at 0 K with no vibrations. rev-vdW-DF2 relaxed the structures, and r²SCAN+rVV10, optB88-vdW and BEEF-vdW are single points on those. The three vdW-DFs use VASP's recommended PAW datasets at 500 eV, and r²SCAN+rVV10 harder ones at 600 eV. The single points have real-space projectors, a dipole correction and on a metal a finer mesh of k-points than the relaxations. Smearing is Gaussian, of 0.15 eV on a metal and otherwise 0.03, and energies are extrapolated to none. At each density, rigid molecules with extended chains were packed from random starts, the learned potential PET-MAD-S with D3 relaxed and varied the best of those, and DFT relaxed the lowest few. The free molecule is the lowest of up to four conformers, with its chain extended. A second search on the potential began from the lowest arrangements of the heads and their protons that it had found with ethyl tails.", "known_errors": "This kind of calculation missed our marks against measured monolayers, each of which was compared at its measured density, or else at the one with the lowest energy per molecule. For 33 layers the change of work function was off by 0.5 to 0.6 eV (69 to 87%, by the functional), mostly too negative, which is about as poor as guessing one value. Only 8 of those were measured from a clean face, and there rev-vdW-DF2 was off by 0.4 eV (56%). The tilts of 22 were off by 23° (109%), mostly too large. The thicknesses of 13 were off by 18%, and the densities of 18 by 19%, both mostly too small. The energies are unchecked. A second, harder search of 55 random layers found a packing over 0.1 eV lower for 3 of them, by up to 0.3 eV (16%). It moved their changes of work function, which depend strongly on the packing, by about 0.14 eV (12%) on average, and by up to 1.6 eV. Finer k-points moved 16 layers' energies by at most 0.02 eV (0.3% on average). The layer is a perfect crystal with at most three molecules in its cell, on a flat face. So small a cell can space the heads unevenly, which overstates a layer's crowding. A real layer has disordered chains, domains and pinholes, and may rebuild the face, as thiolates do on Cu, Ag and Au by binding adatoms. The search started from the stated form of the head, with acidic protons free to move, so another form may be lower. No barrier to forming the layer, or to its falling apart, was calculated. The energies leave out the entropy that a gas loses on binding, and any solvent, so they don't by themselves say which density forms. ", "face": {"name": "bare Cu(111)", "made": "The slab was cut from the bulk crystal, with 4 atomic layers. The lowest 2 are held at the bulk's places. It keeps the lattice constants of r²SCAN+rVV10, and was relaxed again in each layer's own cell."}, "molecule": {"formula": "C₂H₇O₃P", "smiles": "OP(=O)(O)CC", "R": "ethyl"}, "equation": "R–PO(OH)₂ → RPO₃H* + ½ H₂", "notation": "* marks what is on the face, and a negative energy is downhill from the clean face and the gas. A tilt is from the face's normal, and the thickness runs from the clean face's highest atom to each molecule's highest, both other than H, and is averaged over the cell's molecules. The change of work function is that of the vacuum level over the face, against that under the slab.", "layers": [{"molecules_per_nm²": 5.21, "area_per_molecule_Å²": 19.2, "molecules_in_the_cell": 2, "k_points": "5×10", "energy_of_the_equation_per_molecule_eV": {"rev-vdW-DF2": -1.38, "r²SCAN+rVV10": -1.68, "optB88-vdW": -1.58, "BEEF-vdW": -0.81}, "energy_per_area_in_rev-vdW-DF2_eV_per_nm²": -7.2, "change_of_work_function_eV": {"rev-vdW-DF2": -1.12, "r²SCAN+rVV10": -1.16, "optB88-vdW": -1.06, "BEEF-vdW": -0.95}, "work_function_of_the_clean_slab_eV": {"rev-vdW-DF2": 5.07, "r²SCAN+rVV10": 4.95, "optB88-vdW": 5.08, "BEEF-vdW": 4.99}, "thickness_Å": 5.4, "each_molecule's_bonds_to_the_face_Å": ["O–Cu 2.03, O–Cu 2.07", "O–Cu 2.01, O–Cu 2.06, O–Cu 2.23"], "packings_relaxed_with_the_potential": 240, "DFT's_other_packings_above_it_eV_per_molecule": [0.03, 0.04, 0.05, 0.08]}, {"molecules_per_nm²": 4.55, "area_per_molecule_Å²": 22.0, "molecules_in_the_cell": 1, "k_points": "8×9", "energy_of_the_equation_per_molecule_eV": {"rev-vdW-DF2": -1.46, "r²SCAN+rVV10": -1.74, "optB88-vdW": -1.66, "BEEF-vdW": -1.0}, "energy_per_area_in_rev-vdW-DF2_eV_per_nm²": -6.7, "change_of_work_function_eV": {"rev-vdW-DF2": -1.13, "r²SCAN+rVV10": -1.19, "optB88-vdW": -1.07, "BEEF-vdW": -0.97}, "work_function_of_the_clean_slab_eV": {"rev-vdW-DF2": 5.06, "r²SCAN+rVV10": 4.94, "optB88-vdW": 5.07, "BEEF-vdW": 4.98}, "thickness_Å": 5.5, "each_molecule's_bonds_to_the_face_Å": ["O–Cu 2.06, O–Cu 2.11, O–Cu 2.37"], "packings_relaxed_with_the_potential": 223, "DFT's_other_packings_above_it_eV_per_molecule": [0.03, 0.1]}, {"molecules_per_nm²": 3.64, "area_per_molecule_Å²": 27.4, "molecules_in_the_cell": 1, "k_points": "7×10", "energy_of_the_equation_per_molecule_eV": {"rev-vdW-DF2": -1.41, "r²SCAN+rVV10": -1.72, "optB88-vdW": -1.58, "BEEF-vdW": -0.93}, "energy_per_area_in_rev-vdW-DF2_eV_per_nm²": -5.1, "change_of_work_function_eV": {"rev-vdW-DF2": -1.02, "r²SCAN+rVV10": -1.07, "optB88-vdW": -0.97, "BEEF-vdW": -0.88}, "work_function_of_the_clean_slab_eV": {"rev-vdW-DF2": 5.07, "r²SCAN+rVV10": 4.95, "optB88-vdW": 5.08, "BEEF-vdW": 4.98}, "thickness_Å": 4.5, "each_molecule's_bonds_to_the_face_Å": ["O–Cu 2.07, O–Cu 2.13, O–Cu 2.27"], "packings_relaxed_with_the_potential": 217, "DFT's_other_packings_above_it_eV_per_molecule": [0.03, 0.03]}], "between_the_densities": {"molecules_per_nm²_with_the_lowest_energy_per_molecule": {"rev-vdW-DF2": 4.55, "r²SCAN+rVV10": 4.55, "optB88-vdW": 4.55, "BEEF-vdW": 4.55}, "one_density_is_within_0.05_eV_of_the_lowest_in_every_method": true, "energy_of_each_added_molecule_eV": {"from 3.64 to 4.55 per nm²": {"rev-vdW-DF2": -1.7, "r²SCAN+rVV10": -1.8, "optB88-vdW": -2.0, "BEEF-vdW": -1.3}, "from 4.55 to 5.21 per nm²": {"rev-vdW-DF2": -0.8, "r²SCAN+rVV10": -1.3, "optB88-vdW": -1.0, "BEEF-vdW": 0.5}}, "note": "An added molecule's energy is a small difference between two layers, which magnifies their errors several times."}, "structure_of_one_layer": {"molecules_per_nm²": 4.55, "cell_Å": [[-2.518, 4.36, 0.0], [-3.776, -2.18, 0.0], [0.0, 0.0, 30.0]], "atoms_Å": ["Cu -2.52 1.45 1.00 held", "Cu -1.26 0.73 3.06 held", "Cu 0.00 0.01 5.16", "Cu -5.01 1.48 7.15", "Cu -1.26 -0.73 1.00 held", "Cu -2.52 2.91 3.06 held", "Cu -1.24 2.19 5.11", "Cu -3.74 -0.71 7.20", "Cu -3.78 -0.73 1.00 held", "Cu -2.52 -1.45 3.06 held", "Cu -3.74 2.20 5.15", "Cu -2.48 1.48 7.19", "Cu -5.04 1.45 1.00 held", "Cu -3.78 0.73 3.06 held", "Cu -2.50 0.00 5.16", "Cu -1.24 -0.75 7.31", "O -4.73 -0.36 8.98", "P -4.78 -1.50 10.03", "O -3.36 -1.73 10.68", "O -5.26 -2.83 9.39", "C -5.86 -0.98 11.37", "C -5.67 -1.74 12.68", "H -6.34 -3.52 10.12", "H -6.90 -1.06 10.99", "H -5.67 0.10 11.50", "H -5.84 -2.82 12.55", "H -6.38 -1.38 13.44", "H -4.65 -1.59 13.08"]}, "run_times": ["rev-vdW-DF2 relaxation of a molecule in VASP, with the learned potential PET-MAD-S choosing the steps, 4 runs (13 atoms): 267 to 463 s each on 32 vCPUs (AMD EPYC, Intel Xeon).", "single points of a molecule in VASP, in rev-vdW-DF2, optB88-vdW, BEEF-vdW (13 atoms): 203 s on 32 vCPUs (Intel Xeon).", "single points of a molecule in VASP, in r²SCAN+rVV10 (13 atoms): 279 s on 32 vCPUs (AMD EPYC).", "rev-vdW-DF2 relaxation of a molecule in VASP, with the learned potential PET-MAD-S choosing the steps (2 atoms): 160 s on 8 vCPUs (AMD EPYC).", "single points of a molecule in VASP, in rev-vdW-DF2, optB88-vdW, BEEF-vdW (2 atoms): 206 s on 8 vCPUs (AMD EPYC).", "single points of a molecule in VASP, in r²SCAN+rVV10 (2 atoms): 183 s on 8 vCPUs (AMD EPYC).", "search over packings with the learned potential PET-MAD-S and D3, 5 runs (52 atoms): 348 to 448 s each on 32 vCPUs (AMD EPYC).", "rev-vdW-DF2 relaxation in VASP, with the learned potential PET-MAD-S choosing the steps, 5 runs (52 atoms): 1,291 to 2,778 s each on 32 vCPUs (AMD EPYC).", "rev-vdW-DF2 relaxation in VASP, with the learned potential PET-MAD-S choosing the steps, 13 runs (16 to 32 atoms): 419 to 2,144 s each on 16 vCPUs (AMD EPYC, Intel Xeon).", "single points in VASP, in rev-vdW-DF2, optB88-vdW, BEEF-vdW (52 atoms): 1,229 s on 32 vCPUs (AMD EPYC).", "single points in VASP, in r²SCAN+rVV10, 6 runs (16 to 52 atoms): 574 to 1,650 s each on 32 vCPUs (AMD EPYC, Intel Xeon).", "single points in VASP, in rev-vdW-DF2, with spin (52 atoms): 786 s on 32 vCPUs (AMD EPYC).", "single points in VASP, in rev-vdW-DF2, optB88-vdW, BEEF-vdW, 7 runs (16 to 32 atoms): 885 to 2,255 s each on 16 vCPUs (AMD EPYC).", "search over packings with the learned potential PET-MAD-S and D3, 10 runs (28 to 32 atoms): 178 to 295 s each on 16 vCPUs (AMD EPYC, Intel Xeon).", "single points in VASP, in rev-vdW-DF2, with spin, 2 runs (28 to 32 atoms): 543 to 547 s each on 16 vCPUs (AMD EPYC)."]}